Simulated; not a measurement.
{"formula": "Ti2Pt3Si4", "space_group": "Cmce", "property": "plasma frequency and Fermi velocity", "method": {"name": "r²SCAN", "program": "The DFT code and BoltzTraP2 26.3.1", "known_error": "In our tests on 28 metals, its plasma frequencies missed the measured ones by 13% in the median and were mostly too high, most of all in the magnets Fe and FeSn, at 1.7 and 2.6 times the measured."}, "notes": ["BoltzTraP2 interpolated the bands from 372 irreducible k-points. The sums over the Fermi surface are at 300 K, without spin–orbit coupling. The plasma frequency is Drude's, unscreened. All electrons are taken to have one mean free path λ, which isn't calculated. Correlations that make electrons heavier are left out."], "values": {"plasma_frequency_eV": 2.45, "rms_fermi_velocity_1e5_m_per_s": 2.67, "resistivity_times_mean_free_path_1e-16_ohm_m2": 26.3, "lowest_plasma_frequency_eV": 1.79, "highest_plasma_frequency_eV": 3.03, "resistivity_times_mean_free_path_along_best_axis_1e-16_ohm_m2": 20.3, "resistivity_times_mean_free_path_along_worst_axis_1e-16_ohm_m2": 44.7}, "structure": {"cell": {"a": 5.373, "b": 14.142, "c": 7.007}, "sites": [["Ti", "8f", 0, 0.0893, 0.4052], ["Pt", "4a", 0, 0, 0], ["Pt", "8e", 0.25, 0.2648, 0.25], ["Si", "8e", 0.25, 0.4353, 0.25], ["Si", "8f", 0, 0.1736, 0.0285]], "relaxed_in": "r²SCAN", "starting_structure": "a guess, made by putting other elements into a known structure and scaling its cell"}, "ground_state": {"method": "r²SCAN", "program": "dft", "energy_above_hull_meV_per_atom": 149, "magnetic_order": "none"}, "notes_on_the_results": {"notes": ["The plasma frequency is 3.03 eV along c, 2.35 along a and 1.79 along b, with a root mean square of 2.45. On their own k-mesh, these sums have 0.48 states per eV and atom at the Fermi level.", "The resistivity times λ is 20.3 × 10⁻¹⁶ Ω m² along c, 23.6 along a and 44.7 along b, with a harmonic mean of 26.3."]}, "run_times": {"this_property": ["r²SCAN single point with band energies, 5 runs (18 atoms, 160 k-points): from 14 s (bands at 70 k-points) to 28 s (bands at 320 k-points) on 16 vCPUs, summing to 1.8 min.", "BoltzTraP2, band interpolation and Boltzmann transport, 3 runs (18 atoms, 8 bands): from 4 s (70 irreducible k-points) to 5 s (372 irreducible k-points) on 4 vCPUs (AMD EPYC), summing to 13 s.", "Together these used 29 vCPU-minutes."]}}